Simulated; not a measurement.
{"series": "Adsorption of CF4 on rutile TiO₂(110)", "what_changes": "how the surface is ended", "about": "These values are gathered from the members' own records, and the series may have further members that aren't given here. A pair of members is compared in the methods that have both. The methods disagree on it if two put it in opposite orders, each by more than any stated margin, and it's otherwise too close to tell if one is within that margin. Signs are counted likewise. A percentage is null where the mean size is within the margin. Agreement between methods doesn't show that they're right.", "quantities": [{"quantity": "adsorption energy, in eV", "methods_and_checks": ["Plane-wave PAW DFT, with one adsorbate in a periodic slab's cell. A learned potential proposed the poses, r²SCAN+rVV10 relaxed the best, and the other functionals took its lowest structure, which they relaxed again on metals and left as it was elsewhere, so another form may be lower in them. Each value is for the lowest structure found in which the adsorbate stays whole, counted from the clean slab and the free adsorbate, and is negative for binding. A member that reacted in every start, or in effect in its lowest structure, is missing. Reactions weren't searched for and no barrier was calculated, so a member with no remark on a lower product may be only metastable too. Members can also differ in their cell, as each one's coverage shows, and unlike surfaces in their slab's thickness and in how fully they're ended."], "members": [{"member": "bare rutile TiO₂(110)", "note": "0.9 per nm²; F partly bonded to the surface's Ti at 2.65 Å; its class is unchecked against measurements", "r²SCAN+rVV10": -0.43, "rev-vdW-DF2": -0.28, "RPBE-D3": -0.15, "HSE06-D3": -0.3, "ωB97M-V": -0.42}, {"member": "chlorinated rutile TiO₂(110), with 2.6 terminal Cl and 2.6 bridging Cl per nm²", "note": "0.9 per nm²; F bonded to the surface's Ti at 2.51 Å; its class is unchecked against measurements", "r²SCAN+rVV10": -0.49, "rev-vdW-DF2": -0.32, "RPBE-D3": -0.15, "HSE06-D3": -0.33, "ωB97M-V": -0.49}, {"member": "fluorinated rutile TiO₂(110), with 5.2 terminal F and 5.2 bridging F per nm²", "note": "0.9 per nm²; no bond to the surface; counted from a metastable form of the clean slab; its class is unchecked against measurements", "r²SCAN+rVV10": -0.22, "rev-vdW-DF2": -0.14, "RPBE-D3": -0.12, "HSE06-D3": -0.16, "ωB97M-V": -0.21}], "agreement": {"margin": 0.05, "all methods": {"on_each_member's_sign": {"agree": 3, "disagree": 0}, "on_each_pair's_order": {"agree": 0, "disagree": 0, "too_close_to_tell": 3}}, "rev-vdW-DF2 against r²SCAN+rVV10": {"on_each_member's_sign": {"agree": 3, "disagree": 0}, "on_each_pair's_order": {"agree": 2, "disagree": 0, "too_close_to_tell": 1}, "mean_difference": 0.133, "mean_absolute_difference_as_percent_of_the_mean_size": 35.1, "mean_absolute_difference_in_changes_between_members_as_percent_of_their_mean_size": 33.3}, "RPBE-D3 against r²SCAN+rVV10": {"on_each_member's_sign": {"agree": 3, "disagree": 0}, "on_each_pair's_order": {"agree": 0, "disagree": 0, "too_close_to_tell": 3}, "mean_difference": 0.24, "mean_absolute_difference_as_percent_of_the_mean_size": 63.2, "mean_absolute_difference_in_changes_between_members_as_percent_of_their_mean_size": 88.9}, "HSE06-D3 against r²SCAN+rVV10": {"on_each_member's_sign": {"agree": 3, "disagree": 0}, "on_each_pair's_order": {"agree": 2, "disagree": 0, "too_close_to_tell": 1}, "mean_difference": 0.117, "mean_absolute_difference_as_percent_of_the_mean_size": 30.7, "mean_absolute_difference_in_changes_between_members_as_percent_of_their_mean_size": 37.0}, "ωB97M-V against r²SCAN+rVV10": {"on_each_member's_sign": {"agree": 3, "disagree": 0}, "on_each_pair's_order": {"agree": 3, "disagree": 0}, "mean_difference": 0.00667, "mean_absolute_difference_as_percent_of_the_mean_size": 1.8, "mean_absolute_difference_in_changes_between_members_as_percent_of_their_mean_size": 3.7}}}]}